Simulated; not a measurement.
{"formula": "Ba3LaInO6", "space_group": "R-3c", "property": "effective masses", "method": {"name": "r²SCAN without spin–orbit coupling or phonons, as the bare bands' conductivity masses, averaged over each edge's carriers at 300 K", "program": "The DFT code and BoltzTraP2 26.3.1", "known_error": "We have no test on bands as narrow as its holes', whose masses depend strongly on the functional, and whose real carriers often hop as small polarons, while in our tests the electrons' masses of 12 semiconductors were 8% off HSE06's."}, "notes": ["A carrier's mass is the harmonic mean over directions.", "The distance to the next band is the least at one k-point, among the states within 0.1 eV of the edge.", "The remaining notes are on the crystal's structure and ground state.", "The gap in r²SCAN is typically 20 to 30% too narrow, by our tests."], "structure": {"cell": {"a": 10.523, "c": 12.231}, "sites": [["Ba", "18e", 0.3638, 0, 0.25], ["La", "6a", 0, 0, 0.25], ["In", "6b", 0, 0, 0], ["O", "36f", 0.0207, 0.1761, 0.3883]], "relaxed_in": "r²SCAN", "starting_structure": "a guess, made by putting other elements into another crystal's structure, and relaxing or resizing it with learned potentials"}, "values": {"electron_mass_mₑ": 0.77, "electron_masses_by_direction_mₑ": {"in the ab plane": 0.97, "along c": 0.55}, "electron_density_of_states_mass_mₑ": 0.8, "effective_density_of_conduction_states_at_300_K_per_cm3": 1.8e+19, "conduction_bottom_at": "Γ", "distance_to_the_next_conduction_band_eV": 0.0, "hole_mass_mₑ": 3.1, "hole_masses_by_direction_mₑ": {"in the ab plane": 9.0, "along c": 1.4}, "hole_density_of_states_mass_mₑ": 4.0, "effective_density_of_valence_states_at_300_K_per_cm3": 2e+20, "valence_top_at": "Γ", "distance_to_the_next_valence_band_eV": 0.02}, "ground_state": {"method": "r²SCAN", "program": "dft", "energy_above_hull_meV_per_atom": 0, "magnetic_order": "none"}, "run_times": {"this_property": ["r²SCAN single point with band energies, 6 runs (22 atoms, 32 k-points): from 9 s (bands at 23 k-points) to 65 s (bands at 320 k-points) on 16 vCPUs (AMD EPYC), summing to 3.1 min.", "BoltzTraP2, band interpolation and Boltzmann transport (22 atoms, 11 bands, 470 irreducible k-points): 12 s on 4 vCPUs (Intel Xeon).", "Together these used 50 vCPU-minutes."]}}